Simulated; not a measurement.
{"formula": "Ti2Mn3Ga", "space_group": "P6_3/mmc", "property": "plasma frequency and Fermi velocity", "method": {"name": "r²SCAN", "program": "The DFT code and BoltzTraP2 26.3.1", "known_error": "In our tests on 28 metals, its plasma frequencies missed the measured ones by 13% in the median and were mostly too high, most of all in the magnets Fe and FeSn, at 1.7 and 2.6 times the measured."}, "notes": ["BoltzTraP2 interpolated the bands from 524 irreducible k-points. The sums over the Fermi surface are at 300 K, without spin–orbit coupling, averaged over magnetic domains. The plasma frequency is Drude's, unscreened. All electrons are taken to have one mean free path λ, which isn't calculated. Correlations that make electrons heavier are left out.", "These are the figures of the magnetic order that is given, and can change much with that order.", "The remaining notes are on the crystal's structure and ground state.", "A non-collinear magnetic order, of which none was calculated, may be lower.", "r²SCAN can give a metal moments that are too large, or that the real one lacks, and can choose the wrong order."], "caution": "The crystal's structure or ground state is in some doubt; see the notes after the results.", "structure": {"cell": {"a": 5.008, "c": 8.066}, "sites": [["Ti", "4f", "1/3", "2/3", 0.0685], ["Mn", "6h", 0.8273, 0.6546, 0.25], ["Ga", "2a", 0, 0, 0]], "relaxed_in": "r²SCAN", "starting_structure": "a guess, made by putting other elements into a known structure and scaling its cell"}, "values": {"plasma_frequency_eV": 1.8, "rms_fermi_velocity_1e5_m_per_s": 1.46, "resistivity_times_mean_free_path_1e-16_ohm_m2": 25.3, "lowest_plasma_frequency_eV": 1.57, "highest_plasma_frequency_eV": 1.9, "resistivity_times_mean_free_path_along_best_axis_1e-16_ohm_m2": 23.5, "resistivity_times_mean_free_path_along_worst_axis_1e-16_ohm_m2": 29.8}, "ground_state": {"method": "r²SCAN", "program": "dft", "energy_above_hull_meV_per_atom": 31, "magnetic_order": "antiferromagnetic", "kind_of_order_is_decided_in_this_method": false}, "notes_on_the_results": {"notes": ["The plasma frequency is 1.90 eV in the ab plane and 1.57 along c, with a root mean square of 1.80. On their own k-mesh, these sums have 0.84 states per eV and atom at the Fermi level.", "The resistivity times λ is 23.5 × 10⁻¹⁶ Ω m² in the ab plane and 29.8 along c, with a harmonic mean of 25.3.", "The remaining notes are on the crystal's structure and ground state.", "The magnetic order is undecided, since the lowest states are too close to rank with confidence.", "In its magnetic order, a distortion strains the crystal by up to 2.7% and shifts atoms by up to 0.04 Å, which is averaged out in the structure that is given."]}, "run_times": {"this_property": ["r²SCAN single point with band energies, 5 runs (12 atoms, 480 k-points, spin-polarised): from 49 s (bands at 207 k-points) to 92 s (bands at 524 k-points) on 16 vCPUs (AMD EPYC), summing to 5.6 min.", "BoltzTraP2, band interpolation and Boltzmann transport, 3 runs (12 atoms, 16 bands): from 5 s (93 irreducible k-points) to 6 s (524 irreducible k-points) on 4 vCPUs (AMD EPYC), summing to 17 s.", "Together these used 90 vCPU-minutes."]}}